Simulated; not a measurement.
{"formula": "TiNiIr", "space_group": "P6_3/mmc", "property": "Bader charges", "method": {"name": "r²SCAN, with Bader's analysis of the density", "program": "our DFT code", "known_error": "In our tests on over 100 crystals, our DFT code's and VASP's mean charges of an element differed by 0.01 e in the median, and by about 0.3 e at most, in perchlorates, where our DFT code's match a calculation with all the electrons."}, "notes": ["A Bader charge is not an oxidation state: in a salt it's usually smaller, and in an alloy it also counts how the atoms share the space.", "Our own script averages the atoms' charges, and gives any maximum of the density on a bond between two like atoms of a non-metal or metalloid to those atoms.", "Electrons between the atoms, as in an electride, count as an atom's unless the density has a maximum there.", "The values leave out spin–orbit coupling."], "structure": {"cell": {"a": 4.145, "c": 5.309}, "sites": [["Ti", "2c", "1/3", "2/3", 0.25], ["Ni", "2d", "1/3", "2/3", 0.75], ["Ir", "2a", 0, 0, 0]], "relaxed_in": "r²SCAN", "starting_structure": "a guess, made by putting other elements into another crystal's structure, and relaxing or resizing it with learned potentials"}, "values": {"mean_charges_e": {"Ti": 1.55, "Ni": -0.41, "Ir": -1.14}, "mean_basin_volumes_Å3": {"Ti": 8.7, "Ni": 12.1, "Ir": 18.8}}, "ground_state": {"method": "r²SCAN", "program": "our DFT code", "energy_above_hull_meV_per_atom": 0, "magnetic_order": "none"}, "run_times": {"this_property": ["Our DFT code, r²SCAN single point with Bader charges (6 atoms, 1,440 k-points): 16 s on 4 vCPUs (AMD EPYC)."]}}